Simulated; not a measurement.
{"material": "F-43m SiC(110) on P-43m Cu₃TaTe₄(110)", "family": "junctions of semiconductors and insulators", "design": {"substrate": "Cu3TaTe4", "film": "SiC", "fit": 1}, "method": "One abrupt interface between two stoichiometric slabs in vacuum, at 0 K, with the film strained to the substrate. Indices are on the axes of each space group's standard setting. Each crystal was relaxed beforehand in r²SCAN+rVV10 in VASP. The learned potential PET-MAD ranked its faces and endings, and with D3 chose the arrangement, and but for magnetic metals and some other magnets set the film's thinning and inner displacements and each slab's far face, which DFT holds as they are. r²SCAN+rVV10 in our DFT code (PAW, 480 eV, dipole correction) relaxed up to 6 Å on each side of the interface, and the same atoms of each slab alone, for up to three pairs of endings. The values are those of the pair with the highest work of separation less the cost of its two cuts, which is the potential's less what the bare slabs gain in DFT. Band edges are those of the unstrained bulk crystals in HSE06, plus any spin–orbit shift from r²SCAN in VASP, lined up by the atoms' potentials in each slab's middle, and followed to the interface along any field there.", "check_against_measurements": {"summary": "The valence offsets were compared with published measurements on 103 pairs, whatever face was measured, and the conduction offsets on 40, many of them derived from measured gaps. They were 0.91 and 0.93 eV off (root mean square). Half of the valence offsets were within 0.38 eV, but 19 missed by over 1 eV, and the worst by 3.9 eV. Sorted afterwards, those with a face that is said to be made neutral by a partly filled plane, or with a warning of a field, did no better than predicting no change, and those with a gap of over 6 eV were about 1.2 eV off. The work and the dipole are unchecked. About a fifth of the library was added after this comparison: most of its magnets, ordered alloys and semimetals, every crystal of over 24 atoms, and those with Pr, Nd or a noble gas.", "properties": {"valence offset": {"bar": "missed, with a mean error in a change of 0.92 eV, against a bar of 0.35 and 1.76 for predicting no change", "least_change_taken_as_resolved": "0.95 eV"}, "conduction offset": {"bar": "missed, with a mean error in a change of 0.70 eV, against a bar of 0.35 and 1.42 for predicting no change", "least_change_taken_as_resolved": "0.95 eV"}}}, "known_limit": "Our DFT code often warns that a k-mesh, which is shifted off Γ, lacks the crystal's symmetry. For 107 bulk crystals with that warning, the HSE06 gaps were within 0.1 eV of VASP's. Its effect on the slabs is untested.", "warnings": ["Nothing tests how far the two crystals would react in time, or whether this interface could be grown. Other faces, endings or oxygen contents can give very different values."], "caution": "Some of these results are doubtful; see the notes after them.", "substrate": {"formula": "Cu3TaTe4", "space_group": "P-43m", "lattice_lengths_A": [5.907, 5.907, 5.907], "face": "(110)", "cells_in_the_ending": 1, "outer_planes_before_relaxing": "CuTe, CuTaTe₂ at 2.2 Å (the cut goes through a plane of Cu₂Te₂, and leaves it partly filled, with CuTe)", "on_the_relaxed_bare_face": "each element's outermost atom lies at a depth of 0.0 Å for Te, 0.5 Å for Cu and 2.2 Å for Ta", "hse06_gap_eV": 1.63, "r2scan_rvv10_gap_without_spin_orbit_coupling_eV": 1.26, "spin_orbit_coupling_included": true, "bare_ionisation_energy_eV": 4.85, "bare_electron_affinity_eV": 3.21}, "film": {"formula": "SiC", "space_group": "F-43m", "lattice_lengths_A": [4.35, 4.35, 4.35], "face": "(110)", "cells_in_the_ending": 1, "outer_planes_before_relaxing": "SiC, SiC at 1.5 Å", "on_the_relaxed_bare_face": "each element's outermost atom lies at a depth of 0.0 Å for C and 0.3 Å for Si", "note": "The lattice lengths are the unstrained crystal's, and the bare levels the strained film's.", "hse06_gap_eV": 2.22, "r2scan_rvv10_gap_without_spin_orbit_coupling_eV": 1.68, "spin_orbit_coupling_included": false, "bare_ionisation_energy_eV": 6.43, "bare_electron_affinity_eV": 4.2}, "fit": "4 cells of SiC(110) on 1 of Cu₃TaTe₄(110), with [1-10] along [001], in 49.4 Å² and 144 atoms; the film is strained by −4.0% and −4.0% in the plane and +1.5% along its normal", "values": {"valence_offset_eV": -1.01, "conduction_offset_eV": -0.42, "work_of_separation_J_per_m2": 0.84, "shortest_distance_across_A": 1.98, "interface_dipole_eV": 0.57, "alignment": "staggered (type II), with the lower conduction edge in SiC and the higher valence edge in Cu₃TaTe₄"}, "standard_errors": {}, "definitions": {"valence_offset_eV": "The film's valence edge less the substrate's.", "conduction_offset_eV": "The film's conduction edge less the substrate's.", "work_of_separation_J_per_m2": "The energy to part the interface into two relaxed slabs, with the film still strained.", "shortest_distance_across_A": "The shortest distance between an atom of the substrate and one of the film.", "interface_dipole_eV": "How far joining raises the film's levels against the substrate's, from where a common vacuum level puts them."}, "search": ["the learned potential PET-MAD, with D3's dispersion, relaxed 32 placings, and has a work of separation of 0.98 J/m² for this one", "Cu₃TaTe₄ ends, before relaxing and in one cell of its face, in CuTe, CuTaTe₂ at 2.2 Å (the cut goes through a plane of Cu₂Te₂, and leaves it partly filled, with CuTe)", "SiC ends, before relaxing and in one cell of its face, in SiC, SiC at 1.5 Å"], "other_endings": [], "bonding": "shortest distance across 1.98 Å (C–Cu, the film's atom first); contacts within 1.17 times their covalent radii and 0.7 Å of both atoms' shortest: C–Cu 2.0 per nm² at 1.98 Å, Si–Te 2.0 per nm² at 2.63 Å, Si–Cu 2.0 per nm² at 2.64 Å", "structure": {"cell_A": [[5.907, 0.0, 0.0], [0.0, 8.354, 0.0], [0.0, 0.0, 57.6]], "symbols": "Te Cu Cu Ta Te Te Te Cu Cu Te Cu Ta Te Te Te Cu Cu Te Cu Ta Te Te Te Cu Cu Te Cu Ta Te Te Te Cu Cu Te Cu Ta Te Te Te Cu Cu Te Cu Ta Te Te Cu Te Si C Si C Si C Si C Si C Si C Si C Si C Si C Si C Si C Si C Si C Si C Si C Si C Si C Si C Si C Si C Si C Si C Si C Si C Si C Si C Si C Si C Si C Si C Si C Si C Si C Si C Si C Si C Si C Si C Si C Si C Si C Si C Si C Si C Si C Si C Si C Si C", "substrate_atoms": 48, "positions_from_the_learned_potential_A": [[4.51, 0.06, 6.6], [3.14, 2.04, 7.13], [0.01, 8.35, 8.79], [2.96, 8.34, 8.79], [1.38, 2.21, 8.88], [1.46, 6.2, 8.73], [4.48, 4.18, 10.82], [2.92, 6.25, 10.87], [2.98, 2.08, 10.91], [4.49, 8.33, 10.96], [0.0, 4.18, 12.98], [2.95, 4.18, 12.98], [1.42, 6.34, 12.98], [1.42, 2.01, 12.98], [4.48, 0.0, 14.99], [2.95, 2.09, 15.07], [2.95, 6.27, 15.07], [4.48, 4.18, 15.14], [0.0, 0.0, 17.16], [2.95, 0.0, 17.16], [1.42, 2.16, 17.16], [1.42, 6.19, 17.16], [4.48, 4.18, 19.17], [2.95, 6.27, 19.24], [2.95, 2.09, 19.24], [4.48, 0.0, 19.32], [0.0, 4.18, 21.33], [2.95, 4.18, 21.33], [1.42, 6.34, 21.33], [1.42, 2.01, 21.33], [4.48, 0.0, 23.35], [2.95, 2.09, 23.42], [2.95, 6.27, 23.42], [4.48, 4.18, 23.5], [0.0, 0.0, 25.51], [2.95, 0.0, 25.51], [1.42, 2.16, 25.51], [1.42, 6.19, 25.51], [4.49, 4.24, 27.47], [2.92, 6.3, 27.64], [2.99, 2.11, 27.55], [4.48, 0.01, 27.67], [0.05, 4.19, 29.61], [2.94, 4.13, 29.62], [1.5, 6.35, 29.86], [1.44, 2.0, 29.6], [2.9, 5.7, 31.87], [4.54, 3.54, 31.66], [3.21, 7.17, 50.73], [1.74, 8.03, 51.0], [1.74, 0.68, 49.44], [3.21, 5.92, 49.39], [3.21, 6.96, 47.82], [1.74, 8.03, 47.84], [1.74, 0.69, 46.28], [3.21, 5.94, 46.27], [3.22, 6.95, 44.72], [1.74, 8.03, 44.72], [1.74, 0.69, 43.16], [3.22, 5.94, 43.16], [3.22, 6.95, 41.6], [1.74, 8.03, 41.6], [1.74, 0.69, 40.03], [3.22, 5.94, 40.03], [3.22, 6.95, 38.47], [1.74, 8.02, 38.48], [1.73, 0.7, 36.94], [3.22, 5.94, 36.9], [3.21, 6.97, 35.33], [1.73, 8.01, 35.38], [1.74, 0.89, 34.04], [3.22, 5.99, 33.78], [3.21, 2.99, 50.73], [1.74, 3.86, 51.0], [1.74, 4.86, 49.44], [3.21, 1.75, 49.39], [3.21, 2.78, 47.82], [1.74, 3.86, 47.84], [1.74, 4.86, 46.28], [3.21, 1.76, 46.27], [3.22, 2.78, 44.72], [1.74, 3.85, 44.72], [1.74, 4.87, 43.16], [3.22, 1.76, 43.16], [3.22, 2.78, 41.6], [1.74, 3.85, 41.6], [1.74, 4.87, 40.03], [3.22, 1.76, 40.03], [3.22, 2.78, 38.48], [1.74, 3.85, 38.48], [1.74, 4.86, 36.93], [3.21, 1.77, 36.91], [3.22, 2.77, 35.32], [1.74, 3.84, 35.34], [1.71, 5.08, 33.99], [3.22, 1.73, 33.77], [0.26, 7.17, 50.73], [4.69, 8.03, 51.0], [4.69, 0.68, 49.44], [0.26, 5.92, 49.39], [0.26, 6.96, 47.82], [4.69, 8.03, 47.84], [4.69, 0.69, 46.28], [0.26, 5.94, 46.27], [0.26, 6.95, 44.72], [4.69, 8.03, 44.72], [4.69, 0.69, 43.16], [0.26, 5.94, 43.16], [0.26, 6.95, 41.6], [4.69, 8.03, 41.6], [4.69, 0.69, 40.03], [0.26, 5.94, 40.03], [0.26, 6.95, 38.47], [4.69, 8.02, 38.48], [4.69, 0.7, 36.95], [0.26, 5.94, 36.92], [0.25, 6.94, 35.33], [4.69, 8.01, 35.39], [4.7, 0.87, 34.05], [0.24, 5.98, 33.78], [0.26, 2.99, 50.73], [4.69, 3.86, 51.0], [4.69, 4.86, 49.44], [0.26, 1.75, 49.39], [0.26, 2.78, 47.82], [4.69, 3.86, 47.84], [4.69, 4.86, 46.28], [0.26, 1.76, 46.27], [0.26, 2.78, 44.72], [4.69, 3.85, 44.72], [4.69, 4.87, 43.16], [0.26, 1.76, 43.16], [0.26, 2.78, 41.6], [4.69, 3.85, 41.6], [4.69, 4.87, 40.03], [0.26, 1.76, 40.03], [0.26, 2.78, 38.48], [4.69, 3.86, 38.47], [4.69, 4.86, 36.91], [0.26, 1.78, 36.91], [0.26, 2.78, 35.31], [4.69, 3.85, 35.32], [4.7, 4.99, 33.83], [0.26, 1.75, 33.76]], "relaxed_positions_A": [[4.51, 0.06, 6.6], [3.14, 2.04, 7.13], [0.01, 8.35, 8.79], [2.96, 8.34, 8.79], [1.38, 2.21, 8.88], [1.46, 6.2, 8.73], [4.48, 4.18, 10.82], [2.92, 6.25, 10.87], [2.98, 2.08, 10.91], [4.49, 8.33, 10.96], [0.0, 4.18, 12.98], [2.95, 4.18, 12.98], [1.42, 6.34, 12.98], [1.42, 2.01, 12.98], [4.48, 0.0, 14.99], [2.95, 2.09, 15.07], [2.95, 6.27, 15.07], [4.48, 4.18, 15.14], [0.0, 0.0, 17.16], [2.95, 0.0, 17.16], [1.42, 2.16, 17.16], [1.42, 6.19, 17.16], [4.48, 4.18, 19.17], [2.95, 6.27, 19.24], [2.95, 2.09, 19.24], [4.48, 0.0, 19.32], [0.0, 4.18, 21.33], [2.95, 4.18, 21.33], [1.42, 6.34, 21.33], [1.42, 2.01, 21.33], [4.48, 0.0, 23.35], [2.95, 2.09, 23.42], [2.95, 6.27, 23.42], [4.48, 4.18, 23.5], [0.0, 0.0, 25.51], [2.95, 0.0, 25.51], [1.42, 2.16, 25.51], [1.42, 6.19, 25.51], [4.53, 4.21, 27.43], [2.97, 6.29, 27.61], [3.0, 2.11, 27.54], [4.5, 0.01, 27.67], [0.08, 4.19, 29.57], [2.99, 4.14, 29.59], [1.52, 6.34, 29.82], [1.48, 2.0, 29.62], [2.97, 5.82, 31.83], [4.56, 3.61, 31.62], [3.18, 7.16, 50.76], [1.71, 8.03, 51.03], [1.71, 0.68, 49.47], [3.19, 5.92, 49.42], [3.19, 6.95, 47.85], [1.71, 8.03, 47.87], [1.71, 0.68, 46.31], [3.19, 5.93, 46.3], [3.19, 6.95, 44.75], [1.71, 8.02, 44.75], [1.71, 0.68, 43.19], [3.19, 5.93, 43.19], [3.19, 6.95, 41.62], [1.71, 8.02, 41.63], [1.71, 0.68, 40.06], [3.19, 5.93, 40.06], [3.19, 6.94, 38.5], [1.71, 8.02, 38.5], [1.71, 0.7, 36.96], [3.19, 5.93, 36.93], [3.18, 6.96, 35.36], [1.7, 8.01, 35.4], [1.71, 0.86, 34.04], [3.19, 5.98, 33.79], [3.18, 2.98, 50.76], [1.71, 3.85, 51.03], [1.71, 4.85, 49.47], [3.19, 1.74, 49.42], [3.19, 2.77, 47.85], [1.71, 3.85, 47.87], [1.71, 4.86, 46.31], [3.19, 1.75, 46.3], [3.19, 2.77, 44.75], [1.71, 3.85, 44.75], [1.71, 4.86, 43.19], [3.19, 1.76, 43.19], [3.19, 2.77, 41.62], [1.71, 3.85, 41.63], [1.71, 4.86, 40.06], [3.19, 1.76, 40.06], [3.19, 2.77, 38.5], [1.71, 3.84, 38.51], [1.71, 4.86, 36.95], [3.19, 1.77, 36.93], [3.19, 2.77, 35.32], [1.71, 3.83, 35.36], [1.69, 5.07, 34.02], [3.19, 1.73, 33.78], [0.23, 7.16, 50.76], [4.66, 8.03, 51.03], [4.66, 0.68, 49.47], [0.23, 5.92, 49.42], [0.23, 6.95, 47.85], [4.66, 8.03, 47.87], [4.66, 0.68, 46.31], [0.23, 5.93, 46.3], [0.24, 6.95, 44.75], [4.67, 8.02, 44.75], [4.67, 0.68, 43.19], [0.24, 5.93, 43.19], [0.24, 6.95, 41.62], [4.67, 8.02, 41.63], [4.67, 0.68, 40.06], [0.24, 5.93, 40.06], [0.24, 6.94, 38.5], [4.67, 8.02, 38.51], [4.67, 0.7, 36.97], [0.24, 5.93, 36.94], [0.23, 6.93, 35.35], [4.67, 8.0, 35.41], [4.67, 0.85, 34.05], [0.23, 5.99, 33.78], [0.23, 2.98, 50.76], [4.66, 3.85, 51.03], [4.66, 4.85, 49.47], [0.23, 1.74, 49.42], [0.23, 2.77, 47.85], [4.66, 3.85, 47.87], [4.66, 4.86, 46.31], [0.23, 1.75, 46.3], [0.24, 2.77, 44.75], [4.67, 3.85, 44.75], [4.67, 4.86, 43.19], [0.24, 1.76, 43.19], [0.24, 2.77, 41.62], [4.67, 3.85, 41.63], [4.67, 4.86, 40.06], [0.24, 1.76, 40.06], [0.23, 2.77, 38.5], [4.67, 3.85, 38.5], [4.67, 4.85, 36.93], [0.23, 1.77, 36.93], [0.23, 2.77, 35.32], [4.66, 3.84, 35.33], [4.68, 4.99, 33.85], [0.23, 1.75, 33.77]], "largest_force_eV_per_A": 0.021}, "notes_on_the_results": {"warnings": ["Cu₃TaTe₄'s bare levels, and so the dipole, are those of its partly filled plane, and may be far from a real surface's. So may the line-up, where the crystals hardly bond."]}, "run_times": ["structure search with the learned potential PET-MAD and D3 (144 atoms): 411 s on 16 vCPUs (AMD EPYC).", "r²SCAN+rVV10 potentials and edges of a bulk crystal in our DFT code, 2 runs (2 to 8 atoms): 6 to 8 s each on 16 vCPUs (AMD EPYC, Intel Xeon).", "HSE06 band edges of a bulk crystal in our DFT code, 2 runs (2 to 8 atoms): 8 to 18 s each on 16 vCPUs (AMD EPYC, Intel Xeon).", "r²SCAN+rVV10 relaxation of a slab in our DFT code, 3 runs (48 to 144 atoms): 78 to 517 s each on 16 vCPUs (Intel Xeon).", "r²SCAN+rVV10 single point of a slab in our DFT code, 3 runs (48 to 144 atoms): 45 to 524 s each on 16 vCPUs (Intel Xeon)."]}